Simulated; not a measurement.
{"property": "nucleation of a metal on a surface: a small cluster, flat against heaped", "metal": "Zn", "atoms": 5, "substrate": "a free monolayer of MoS₂, with one top S in 16 missing", "series": ["Zn clusters on a free monolayer of MoS₂, with one top S in 16 missing, by the number of atoms", "Clusters of 5 atoms on a free monolayer of MoS₂, with one top S in 16 missing, by the metal", "Clusters of 5 Zn atoms, by the substrate"], "slab": "The sheet has the bulk crystal's lattice, and one atom is held so that it can't drift. Its cell has 47 atoms.", "method": "Plane-wave PAW DFT, with a dipole correction, a 2×2 k-mesh and 0.03 eV of Gaussian smearing, from which the energies are extrapolated to none. r²SCAN+rVV10 (cutoff 450 eV) chose the structures. PBEsol (420 eV) and rev-vdW-DF2 (420 eV) relaxed those again wherever they give a value, with no wider search. All are on r²SCAN+rVV10's lattice. In the DFT code each final energy had a search for lower electronic states with collinear spins, which doesn't try every magnetic order. There is no spin–orbit, zero-point or thermal term, and no vibrations were calculated. The free atom is in each method's lowest state, which needn't be the real atom's.", "search": "The learned potentials PET-MAD-S v1.6.0 and PET-OMat-S v1.0.0 (with D3) and a third one relaxed 570 random, grown and altered starts, and any that split or came within 4.3 Å of its periodic image was dropped. r²SCAN+rVV10 at 450 eV on a 1×1 k-mesh shifted off Γ began to relax 22 of their low structures, and went on with 7, of which 3 had the full settings. A potential also chose some of the relaxations' steps, but every structure here ends on DFT's own forces (at most 0.06 eV/Å, or 0.08 in the other relaxed methods).", "definitions": "A cluster is heaped if an atom sits on top of others, or stands over 1.2 Å above one and clearly further from the slab, so an upright one counts. Any other is called flat, and can be tilted, puckered or even three-dimensional. Either may be a saddle. One under which a bond of the slab has parted counts apart, as reacted. Reactions, alloying and defects weren't searched for. But for their difference, the energies are of the lower of flat and heaped, and a positive binding is a gain.", "known_errors": "This method missed our own marks against measurements. In r²SCAN+rVV10, dimers' binding on metals had a median error of 47% (0.09 eV; always guessing the measured median gives 34%), too strong in 6 of 14, with the right sign in 10 of 11 changes over 0.1 eV. Lone atoms' binding, nearly all on metals, had a median error of 26% (0.53 eV; always guessing the measured median gives 15%), too strong in 21 of 26, with the right sign in 48 of 62 changes over 0.1 eV. Whether the flat cluster of six is the lower gave the observed wetting in 50 of 59 pairs, and wrongly said 'wets' in 9 and 'does not wet' in 0, while guessing that metals alone are wetted gets 50. No nitride, silica or passivated face was among these. A search of twice the effort from another seed, on 25 random pairs of this sort, ended over 0.1 eV lower for 8 of 129 structures and as much higher for 1 (by at most 1.2 eV, or 11% of that one's binding against free atoms). It found 6 forms that the first hadn't, and missed 3. With a denser mesh (and a metal one layer thicker) or a wider sheet, the binding per atom of 12 clusters of four against free atoms moved by at most 0.09 eV (2%). Heaped less flat moved by at most 0.11 eV (10% of its mean size), but for one case whose new search missed the lowest heap, by 2.0 eV.", "doubts": ["The lone adatom sits in the cell's one vacancy, so a binding against lone adatoms or smaller clusters sets one cluster on one vacancy against parts that each have their own. It's far weaker than the binding of an atom that arrives over the perfect sheet, and a negative value doesn't mean that the atoms repel."], "note": "Its flat form's atoms differ in height by 1.9 Å, so that form isn't a level layer.", "energies_eV": {"heaped less flat, for the whole cluster (positive if flat is lower)": {"r²SCAN+rVV10": -0.61, "PBEsol": -0.47}, "binding per atom, against lone adatoms": {"r²SCAN+rVV10": -0.13, "PBEsol": -0.07, "rev-vdW-DF2": 0.07}, "binding of the last atom, against a lone adatom": {"r²SCAN+rVV10": -0.06, "PBEsol": 0.18, "rev-vdW-DF2": 0.14}, "energy per atom over the bulk metal": {"r²SCAN+rVV10": 0.72, "PBEsol": 0.68, "rev-vdW-DF2": 0.5}, "binding per atom, against free atoms": {"r²SCAN+rVV10": 0.97, "PBEsol": 0.9, "rev-vdW-DF2": 0.6}, "binding against two clusters, of 3 and 2 atoms": {"r²SCAN+rVV10": -0.37, "PBEsol": -0.15, "rev-vdW-DF2": -0.21}}, "agreement_on_the_sign": {"heaped less flat, for the whole cluster (positive if flat is lower)": "all 2 methods agree", "binding per atom, against lone adatoms": "the methods disagree"}, "changes_of_form": ["In rev-vdW-DF2 the flat cluster became heaped."], "structures_in_r²SCAN+rVV10": {"surface_cell_ang": [[12.69, 0.0], [-6.35, 10.99]], "flat": {"shape": "planar", "raised_atoms": 0, "distances_between_neighbours_ang": [2.36, 2.38, 2.39, 2.73, 2.77], "each_atom's_nearest_in_the_slab_ang": ["S 2.53, S 2.59", "Mo 2.70, Mo 2.71, Mo 2.71", "S 2.65", "S 2.65", "S 2.52, S 2.59"], "heights_over_the_clean_slab's_highest_atom_but_H_ang": [1.9, 0.35, 2.27, 2.29, 1.9], "largest_move_of_a_slab_atom_but_H_ang": 0.11, "bader_charge_e": 1.26, "atoms'_Hirshfeld_moments_muB": [0.0, 0.1, 0.2, 0.2, 0.0], "moment_of_the_cell_muB": 0.0, "highest_filled_and_lowest_empty_level_on_the_mesh_from_the_vacuum_eV": [-4.43, -3.96], "binding_within_the_cluster_lifted_off_and_frozen_eV": 0.42, "binding_of_that_frozen_cluster_to_the_slab_eV": 3.81, "distance_to_its_periodic_image_ang": 5.6, "atoms_from_its_middle_ang": ["Zn 3.53 -0.37 0.16", "Zn 0.01 1.29 -1.39", "Zn 1.18 -0.25 0.53", "Zn -1.19 -0.29 0.55", "Zn -3.54 -0.37 0.16"], "nearest_slab_atoms_ang": ["S -4.76 -1.47 -1.76", "S 4.76 -1.47 -1.75", "S -3.16 1.29 -1.79", "S 3.17 1.29 -1.79", "S -1.55 -1.47 -1.80", "S 1.56 -1.47 -1.80", "Mo 1.62 2.18 -3.37", "Mo -1.61 2.17 -3.37", "Mo 0.00 -0.56 -3.37", "S 1.57 3.96 -1.78", "S -1.56 3.96 -1.78"]}, "heaped": {"shape": "three-dimensional", "raised_atoms": 4, "distances_between_neighbours_ang": [2.47, 2.47, 2.47, 2.56, 2.56, 2.56, 2.8, 2.81, 2.81], "each_atom's_nearest_in_the_slab_ang": ["Mo 2.71, Mo 2.72, Mo 2.72", "S 2.84", "S 5.22", "S 2.84", "S 2.79"], "heights_over_the_clean_slab's_highest_atom_but_H_ang": [0.36, 2.36, 4.2, 2.36, 2.32], "largest_move_of_a_slab_atom_but_H_ang": 0.11, "bader_charge_e": 0.69, "atoms'_Hirshfeld_moments_muB": [0.2, 0.0, 0.0, 0.0, 0.0], "moment_of_the_cell_muB": 2.0, "highest_filled_and_lowest_empty_level_on_the_mesh_from_the_vacuum_eV": [-4.89, -4.18], "binding_within_the_cluster_lifted_off_and_frozen_eV": 0.95, "binding_of_that_frozen_cluster_to_the_slab_eV": 3.9, "distance_to_its_periodic_image_ang": 10.1, "atoms_from_its_middle_ang": ["Zn 0.01 -0.03 -1.96", "Zn 1.60 -0.23 0.04", "Zn -0.01 0.03 1.88", "Zn -1.00 -1.28 0.04", "Zn -0.61 1.51 0.00"], "nearest_slab_atoms_ang": ["Mo 0.01 -1.86 -3.96", "Mo 1.61 0.91 -3.96", "Mo -1.59 0.90 -3.96", "S -1.55 2.69 -2.34", "S 3.13 -0.01 -2.34", "S -1.55 -2.72 -2.34", "S 1.57 -2.73 -2.35", "S -3.12 -0.01 -2.35", "S 1.58 2.69 -2.35"]}}, "lone_adatom": {"binding_against_the_free_atom_eV": {"r²SCAN+rVV10": 1.09, "PBEsol": 0.97, "rev-vdW-DF2": 0.53}, "in_r²SCAN+rVV10": {"each_atom's_nearest_in_the_slab_ang": ["Mo 2.62, Mo 2.62, Mo 2.62"], "heights_over_the_clean_slab's_highest_atom_but_H_ang": [0.21], "largest_move_of_a_slab_atom_but_H_ang": 0.14, "bader_charge_e": 0.35, "atoms'_Hirshfeld_moments_muB": [0.2], "moment_of_the_cell_muB": 2.0, "highest_filled_and_lowest_empty_level_on_the_mesh_from_the_vacuum_eV": [-5.37, -4.62]}}, "free_atom's_unpaired_electrons": {"r²SCAN+rVV10": 0.0, "PBEsol": 0.0, "rev-vdW-DF2": 0.0, "HSE06+D3(BJ)": 0.0}, "bulk_metal_cohesive_energy_eV": {"r²SCAN+rVV10": 1.69, "PBEsol": 1.58, "rev-vdW-DF2": 1.1}, "clean_slab_in_r²SCAN+rVV10": {"band_edges_from_the_vacuum_on_a_3x3_mesh_through_Gamma_eV": [-6.02, -4.85]}, "other_runs": "Those of the lone adatom, the clean slab and the other references are in this pair's record of two atoms, and each smaller cluster's in its own.", "run_times": ["relaxations with a learned potential, and not DFT, 5 runs (52 atoms): 1 to 19 s each on one shared H100.", "search for a cluster's structures on the learned potential PET-MAD-S v1.6.0 (52 atoms): 236 s on 8 vCPUs (Intel Xeon).", "search for a cluster's structures on the learned potential PET-OMat-S v1.0.0 (52 atoms): 409 s on 8 vCPUs (AMD EPYC).", "r²SCAN+rVV10 points of a first look at a cluster, in the DFT code, 9 runs (52 atoms): 10 to 14 s each on one H100.", "r²SCAN+rVV10 points of a first look at a cluster (first steps chosen on PET-OMat-S v1.0.0, corrected to them), in the DFT code, 5 runs (52 atoms): 16 to 21 s each on one H100.", "r²SCAN+rVV10 points of a first look at a cluster (first steps chosen on PET-MAD-S v1.6.0, corrected to them), in the DFT code, 8 runs (52 atoms): 18 to 34 s each on one H100.", "r²SCAN+rVV10 points that relax a cluster, in the DFT code, 3 runs (52 atoms): 12 to 16 s each on one H100.", "r²SCAN+rVV10 points that relax a cluster (first steps chosen on PET-MAD-S v1.6.0, corrected to them), in the DFT code, 2 runs (52 atoms): 19 s each on one H100.", "r²SCAN+rVV10 points that relax a cluster (first steps chosen on PET-OMat-S v1.0.0, corrected to them), in the DFT code, 2 runs (52 atoms): 14 to 15 s each on one H100.", "r²SCAN+rVV10 points that relax a cluster, with the search for lower states (first steps chosen on PET-MAD-S v1.6.0, corrected to them), in the DFT code (52 atoms): 59 s on one H100.", "r²SCAN+rVV10 points that relax a cluster, with the search for lower states, in the DFT code (52 atoms): 25 s on one H100.", "r²SCAN+rVV10 points that relax a cluster, with the search for lower states (first steps chosen on PET-OMat-S v1.0.0, corrected to them), in the DFT code (52 atoms): 38 s on one H100.", "PBEsol points that relax a cluster, with the search for lower states (first steps chosen on PET-MAD-S v1.6.0, corrected to them), in the DFT code (52 atoms): 35 s on one H100.", "rev-vdW-DF2 points that relax a cluster, with the search for lower states (first steps chosen on PET-MAD-S v1.6.0, corrected to them), in the DFT code (52 atoms): 49 s on one H100.", "r²SCAN+rVV10 single points of a cluster lifted off its slab, with the search for lower states, in the DFT code, 2 runs (5 atoms): 10 to 12 s each on one H100.", "PBEsol points that relax a cluster, with the search for lower states, in the DFT code (52 atoms): 20 s on one H100.", "rev-vdW-DF2 points that relax a cluster, with the search for lower states, in the DFT code (52 atoms): 25 s on one H100."]}